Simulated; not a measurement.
{"film": "amorphous In–Ga–Zn oxide (In:Ga:Zn = 5:1:6)", "defect": "two H in an oxygen vacancy", "series": "Pairs of H in oxygen vacancies in amorphous In–Ga–Zn oxide (In:Ga:Zn = 5:1:6), from site to site", "method": "Plane-wave PAW DFT in our DFT code, at the one k-point (¼, ¼, ¼) and at the film's own fixed lattice. r²SCAN found the structures, with the middle of a smooth cutoff at 330 eV in the searches and then at 540 eV. HSE06, DD-PBE0 and HISS are single points at those structures, at 510 eV. DD-PBE0 has 1/ε∞ = 0.256 of exact exchange, by the film's calculated ε∞, and HISS is a double range-separated hybrid. An even number of electrons was relaxed without spin, and then tested for a lower magnetic state in r²SCAN, but in the hybrids only at saddles with a narrow gap. \"HSE06, relaxed\" is no single point, but has each structure converged again in HSE06. At each charge DFT relaxed starting structures about the site, and for a full shell that stayed there a learned potential proposed more. The lowest form at the site was taken, which needn't be the lowest in the cell. Where hops were searched, it then settled, step by step, into any lower minimum that it reaches with its electrons kept, either over less than 0.2 eV or, if that minimum is no hop away, by a way no higher than its lowest hop. Values are for the settled form unless they say otherwise. At charge 0 only forms with both H on metals were searched, and others may lie lower. At +2, which was searched less widely, the pair is H₂, or one H on metal with a hydroxyl near it. A hop moves an O or H by over 1.5 Å to another site, or changes what an H is bonded to. It keeps any trapped electrons at every minimum and saddle on its way, and in r²SCAN has a barrier back of at least 0.15 eV. Its barrier is r²SCAN's highest saddle over the start, with no zero-point energy or correction for images. Where it has several, those within 0.1 eV of that one were tested too, and some lower ones, as where its prefactor is large. Its rate adds the waiting time over any of them that lengthens the wait by a quarter or more in some method. An untested one may still be the slowest. A rate is along that one way, and counts no time in any minimum but the start. A hop's end may fall further. A single hop may be undone, so these aren't the activation energies of diffusion. Climbing-image nudged elastic bands (NEBs) ran towards the likeliest neighbouring minima. A saddle was sought at each hump, and any that converged was relaxed down both sides, until saddles, or NEBs with no hump, joined the two ends, or a few rounds had run. The lowest hops found are given, with each sort of end in turn. Rates are from harmonic transition-state theory with quantum modes and no thermal expansion, times Skodje and Truhlar's tunnelling factor for a parabolic barrier. A prefactor is one saddle's rate divided by exp(−barrier/kT), so it includes the zero-point energy, which the barrier leaves out. Every method's rate has r²SCAN's prefactor, in which any other mode within 15 cm⁻¹ of zero counts as 15. The modes are the whole cell's, at the lower cutoff. Structures and charges are r²SCAN's. In, Ga and Zn count as bonded to O within 2.65, 2.35 and 2.5 Å, and to H within 2.45, 2.2 and 2.25. A bond to O is broken or made if it passes that by 0.15 Å on both sides. Coordinates are in Å from the O, the vacant site, the H or the middle of two H.", "film's_making": "The film is modelled by 7 cubic, periodic and stoichiometric cells of 162 atoms, with no surface and no hydrogen of their own. A learned potential cooled each from a melt, at 10 K/ps from 1,900 to 700 K, at no pressure. 1 more of this film's cells was dropped for beginning to crystallise. r²SCAN relaxed the cells to zero pressure, though a cube keeps a shear stress of about 1 GPa, and aged them: it put a vacancy (neutral, and +2) or a proton at each O, or a hydride beside each metal atom, relaxed, undid that and relaxed again, and kept any form that was over 0.04 eV lower with no O–O or metal–metal bond. A wider search can still find lower ones. A sputtered or ALD film isn't made so, and its structure may differ.", "known_errors": "At 34 sites r²SCAN's search was repeated with twice the effort and another seed. Of their 50 lowest barriers, 37 stayed within 0.05 eV. The rest moved by a median of 24%, and three several-fold, mostly as the defect began in another form. At the full cutoff and with opposite finite differences, 12 hops' r²SCAN prefactors moved by 0.08 of a decade (root mean square; 20%), but the harmonic approximation itself wasn't tested. Converged again in cells eight times as large, in r²SCAN at the lower cutoff, 61 barriers moved by 0.10 eV (root mean square; 12% of their mean), and most where the defect rearranges the film widely. Nine more had saddles whose filled level lay over r²SCAN's conduction edge or within 0.3 eV of it, and at least four of those ionised. Even with their electrons kept at the defect, the nine fell by 25% on average (17% in HSE06 at those structures), and two by over 75%. At the same structures, 31 r²SCAN barriers differed in VASP by 0.05 eV (root mean square; 6%). Against the RPA at the same structures, 36 barriers of defects with H were on average 12% lower in r²SCAN, and 7 to 8% in HSE06 and DD-PBE0, while HISS's scattered by 12%. For 24 of bare vacancies, the root mean square difference was 5% in HSE06 and DD-PBE0, 10% in r²SCAN and 14% in HISS.", "lab_check": "We found no measured barrier or rate that is known to be this defect's, so these values are unchecked. Models of films' anneals and transistors' drift that were built on like calculations have missed their tests against measurements.", "cell": {"atoms": "In30 Ga6 Zn36 O90", "side_Å": 12.66, "film's_density_g/cm³": 6.14}, "site": "cell 1, site 137 (InZn3), an O that was chosen at random, apart from its cell's others", "charges": [{"charge": "0", "start": {"vacant_O_site_in_the_perfect_film": {"its_metals_(and_how_many_O_each_has)": "Zn at 1.94 Å (5 O), Zn at 1.97 Å (4 O), Zn at 2.03 Å (5 O), In at 2.10 Å (6 O)", "Bader_charge_e": -1.29, "electron's_potential_energy_over_the_mean_at_O_eV": 0.37}, "hydrogen_is": "two H on metals", "hydrogen": [{"nearest_O_Å": 2.444, "its_metals": "Zn at 1.82 Å (4 O), Zn at 1.83 Å (3 O), In at 2.23 Å (5 O)", "other_H_Å": 2.227, "Bader_charge_e": -0.5}, {"nearest_O_Å": 2.657, "its_metals": "Zn at 1.64 Å (4 O), In at 1.85 Å (5 O), Zn at 2.09 Å (3 O)", "other_H_Å": 2.227, "Bader_charge_e": -0.47}]}, "search": "31 relaxations at neighbouring places, 20 NEBs and 26 saddles", "ionising": "It can give electrons to the conduction band, as it becomes H₂. In r²SCAN the lowest such way found has its top 0.86 eV over the start. That is only an upper bound, and has no rate, since the band lies well over its true edge at this k-point.", "hops": [{"hop": "H moves among the metals", "saddles_on_the_way": 1, "H_moves_Å": [3.67, 0.36], "film's_change": {"furthest_move": "Zn by 0.52 Å", "move_over_0.5_Å": "1 Zn", "bonds_broken": "1 Zn–O", "bonds_made": "1 Zn–O"}, "saddle": {"its_unstable_mode_moves_most": "H", "hydrogen": [{"nearest_O_Å": 2.283, "its_metals": "Zn at 1.90 Å (4 O), Ga at 1.92 Å (4 O), In at 2.09 Å (5 O)", "other_H_Å": 3.915, "Bader_charge_e": -0.49}, {"nearest_O_Å": 2.695, "its_metals": "Zn at 1.64 Å (4 O), In at 1.92 Å (5 O)", "other_H_Å": 3.915, "Bader_charge_e": -0.46}], "atoms_within_3.5_Å_of_the_moving_H_xyz": "H 0.00 0.00 0.00; Zn -1.08 1.10 -1.10; Ga -1.20 -1.32 0.70; In 1.92 -0.81 -0.14; O 0.11 -2.24 -0.41; O 0.42 2.23 -0.76; O -2.39 0.12 0.61; O 1.81 0.33 1.65; Zn 1.25 2.03 0.94; O -2.00 -0.32 -2.04; Zn 0.41 -0.20 2.90; O -0.39 -1.89 2.25; O 2.59 0.64 -1.60; In -0.97 -2.15 -2.23", "imaginary_wavenumber_cm⁻¹": 82}, "end": {"hydrogen_is": "two H on metals", "hydrogen": [{"nearest_O_Å": 2.317, "its_metals": "Ga at 1.72 Å (4 O), Zn at 1.96 Å (4 O), Zn at 1.99 Å (4 O)", "other_H_Å": 4.966, "Bader_charge_e": -0.47}, {"nearest_O_Å": 2.631, "its_metals": "Zn at 1.65 Å (4 O), In at 1.93 Å (5 O)", "other_H_Å": 4.966, "Bader_charge_e": -0.47}]}, "end_over_the_start_eV": {"r²SCAN": 0.13, "HSE06": 0.15, "DD-PBE0": 0.15, "HISS": 0.21, "HSE06, relaxed": 0.16}, "barrier_eV": {"r²SCAN": 0.47, "HSE06": 0.46, "DD-PBE0": 0.47, "HISS": 0.5, "HSE06, relaxed": 0.48}, "barrier's_range_across_methods": {"eV": 0.04, "percent_of_their_mean": 7}, "zero-point_change_eV": -0.02, "rates": {"100 °C": {"prefactor_THz": 7.1, "log10_of_the_rate_per_second": {"r²SCAN": 6.5, "HSE06": 6.6, "DD-PBE0": 6.6, "HISS": 6.1, "HSE06, relaxed": 6.4}, "range_in_decades": 0.5, "H's_rate_over_D's": 1.2}, "250 °C": {"prefactor_THz": 6.3, "log10_of_the_rate_per_second": {"r²SCAN": 8.3, "HSE06": 8.3, "DD-PBE0": 8.3, "HISS": 8.0, "HSE06, relaxed": 8.2}, "range_in_decades": 0.3, "H's_rate_over_D's": 1.1}, "400 °C": {"prefactor_THz": 5.9, "log10_of_the_rate_per_second": {"r²SCAN": 9.3, "HSE06": 9.3, "DD-PBE0": 9.3, "HISS": 9.0, "HSE06, relaxed": 9.2}, "range_in_decades": 0.3, "H's_rate_over_D's": 1.1}}}, {"hop": "from two H on metals to one H on metal and a hydroxyl", "saddles_on_the_way": 1, "H_moves_Å": [0.19, 2.54], "film's_change": {"furthest_move": "Zn by 0.74 Å", "move_over_0.5_Å": "1 Zn", "bonds_broken": "1 In–O and 1 Zn–O"}, "saddle": {"its_unstable_mode_moves_most": "H", "hydrogen": [{"nearest_O_Å": 2.529, "its_metals": "Zn at 1.78 Å (4 O), In at 2.26 Å (5 O)", "other_H_Å": 3.223, "Bader_charge_e": -0.51}, {"nearest_O_Å": 1.432, "next_O_Å": 2.52, "between_those_O_Å": 3.0, "nearest_O's_metals": "Zn at 1.96 Å (4 O), In at 2.22 Å (6 O), In at 2.25 Å (6 O)", "its_metals": "Zn at 1.71 Å (3 O), In at 2.18 Å (5 O)", "other_H_Å": 3.223, "Bader_charge_e": -0.02}], "atoms_within_3.5_Å_of_the_moving_H_xyz": "H 0.00 0.00 0.00; O 1.32 0.54 -0.14; Zn -0.81 -0.12 1.49; In -1.85 -0.20 -1.14; O -1.12 1.85 -1.31; O -0.50 1.87 1.79; In 0.89 1.42 -2.13; O 0.35 -1.49 2.26; O -0.17 -0.39 -2.72; O 0.93 -2.56 -0.89; Zn -0.06 -2.79 0.78; In 2.56 -1.21 -0.82; Ga -0.87 2.96 0.35; H -2.11 -2.04 1.34; Zn 2.74 1.47 0.84; Zn -0.16 -2.35 -2.58", "imaginary_wavenumber_cm⁻¹": 1242}, "end": {"hydrogen_is": "one H on metal and a hydroxyl", "hydrogen": [{"nearest_O_Å": 2.466, "its_metals": "Zn at 1.79 Å (4 O), In at 2.09 Å (5 O)", "other_H_Å": 4.484, "Bader_charge_e": -0.52}, {"nearest_O_Å": 0.994, "next_O_Å": 1.63, "between_those_O_Å": 2.61, "nearest_O's_metals": "Zn at 1.98 Å (4 O), In at 2.24 Å (6 O), In at 2.43 Å (5 O)", "other_H_Å": 4.484, "Bader_charge_e": 0.61}], "trapped_electrons": {"of_the_highest_filled_level": "Zn with 3 O has 16% (and gains 0.49 e), In with 5 O has 15% (and gains 0.51 e)", "closest_of_those_metals": "Zn–In at 2.66 Å, against 3.32 in the perfect film"}}, "end_over_the_start_eV": {"r²SCAN": 0.07, "HSE06": 0.03, "DD-PBE0": 0.05, "HISS": 0.18, "HSE06, relaxed": -0.01}, "barrier_eV": {"r²SCAN": 1.0, "HSE06": 1.06, "DD-PBE0": 1.08, "HISS": 1.26, "HSE06, relaxed": 1.06}, "barrier's_range_across_methods": {"eV": 0.25, "percent_of_their_mean": 23}, "zero-point_change_eV": -0.08, "rates": {"100 °C": {"prefactor_THz": 190.0, "log10_of_the_rate_per_second": {"HSE06": -0.1, "DD-PBE0": -0.3, "HISS": -2.7, "HSE06, relaxed": -0.1}, "range_in_decades": 2.6, "H's_rate_over_D's": 4.5}, "250 °C": {"prefactor_THz": 56.0, "log10_of_the_rate_per_second": {"HSE06": 3.5, "DD-PBE0": 3.4, "HISS": 1.6, "HSE06, relaxed": 3.5}, "range_in_decades": 1.9, "H's_rate_over_D's": 2.5}, "400 °C": {"prefactor_THz": 35.0, "log10_of_the_rate_per_second": {"HSE06": 5.6, "DD-PBE0": 5.5, "HISS": 4.1, "HSE06, relaxed": 5.6}, "range_in_decades": 1.4, "H's_rate_over_D's": 2.0}}, "notes": ["At the saddle, in r²SCAN, the highest filled level lies over the conduction edge or within 0.3 eV of it, so in a larger cell the band may take its electrons.", "At the end, in r²SCAN, HSE06 and relaxed HSE06, the highest filled level lies over the conduction edge or within 0.3 eV of it, so in a larger cell the band may take its electrons."]}, {"hop": "from two H on metals to one H on metal and a hydroxyl", "saddles_on_the_way": 1, "H_moves_Å": [0.24, 3.81], "film's_change": {"furthest_move": "O by 0.83 Å", "move_over_0.5_Å": "3 O, 1 Zn, 1 Ga and 1 In", "bonds_broken": "1 In–O, 1 Ga–O and 2 Zn–O", "bonds_made": "2 Zn–O"}, "saddle": {"its_unstable_mode_moves_most": "H", "hydrogen": [{"nearest_O_Å": 2.513, "its_metals": "Zn at 1.76 Å (3 O), Zn at 1.88 Å (4 O)", "other_H_Å": 3.364, "Bader_charge_e": -0.5}, {"nearest_O_Å": 1.407, "next_O_Å": 2.49, "between_those_O_Å": 3.05, "nearest_O's_metals": "Zn at 1.92 Å (4 O), Ga at 2.06 Å (5 O), In at 2.14 Å (6 O)", "its_metals": "In at 1.83 Å (4 O), Zn at 1.83 Å (4 O)", "other_H_Å": 3.364, "Bader_charge_e": -0.04}], "atoms_within_3.5_Å_of_the_moving_H_xyz": "H 0.00 0.00 0.00; O 0.21 1.10 -0.86; In -0.94 -1.30 -0.87; Zn 0.73 -0.82 1.47; Ga 0.36 2.28 0.83; O 0.69 1.04 2.15; O 2.48 -0.44 0.35; O -1.59 1.95 0.86; In 2.03 0.40 -1.72; Zn -1.41 1.87 -1.54; O 0.86 -1.33 -2.34; O -2.83 -1.31 0.25; H -0.88 -2.93 1.41", "imaginary_wavenumber_cm⁻¹": 1196}, "end": {"hydrogen_is": "one H on metal and a hydroxyl", "hydrogen": [{"nearest_O_Å": 2.437, "its_metals": "Zn at 1.76 Å (3 O), Zn at 1.77 Å (4 O), In at 2.34 Å (5 O)", "other_H_Å": 5.744, "Bader_charge_e": -0.5}, {"nearest_O_Å": 0.998, "next_O_Å": 1.58, "between_those_O_Å": 2.58, "nearest_O's_metals": "Zn at 1.97 Å (4 O), In at 2.17 Å (6 O), In at 2.50 Å (5 O)", "other_H_Å": 5.744, "Bader_charge_e": 0.6}], "trapped_electrons": {"of_the_highest_filled_level": "In with 5 O has 20% (and gains 0.66 e), Zn with 3 O has 17% (and gains 0.42 e)", "closest_of_those_metals": "In–Zn at 2.62 Å, against 3.32 in the perfect film"}}, "end_over_the_start_eV": {"r²SCAN": 0.24, "HSE06": 0.21, "DD-PBE0": 0.23, "HISS": 0.42, "HSE06, relaxed": 0.21}, "barrier_eV": {"r²SCAN": 1.45, "HSE06": 1.45, "DD-PBE0": 1.47, "HISS": 1.63, "HSE06, relaxed": 1.46}, "barrier's_range_across_methods": {"eV": 0.18, "percent_of_their_mean": 12}, "zero-point_change_eV": -0.07, "rates": {"100 °C": {"prefactor_THz": 510.0, "log10_of_the_rate_per_second": {"HSE06": -4.9, "DD-PBE0": -5.1, "HISS": -7.3, "HSE06, relaxed": -5.0}, "range_in_decades": 2.4, "H's_rate_over_D's": 3.6}, "250 °C": {"prefactor_THz": 190.0, "log10_of_the_rate_per_second": {"HSE06": 0.3, "DD-PBE0": 0.1, "HISS": -1.4, "HSE06, relaxed": 0.3}, "range_in_decades": 1.7, "H's_rate_over_D's": 2.2}, "400 °C": {"prefactor_THz": 130.0, "log10_of_the_rate_per_second": {"HSE06": 3.2, "DD-PBE0": 3.1, "HISS": 1.9, "HSE06, relaxed": 3.2}, "range_in_decades": 1.3, "H's_rate_over_D's": 1.8}}, "notes": ["At the saddle, in r²SCAN, the highest filled level lies over the conduction edge or within 0.3 eV of it, so in a larger cell the band may take its electrons.", "At the end, in r²SCAN, the highest filled level lies over the conduction edge or within 0.3 eV of it, so in a larger cell the band may take its electrons."]}]}], "note_on_the_runs": "A run of rough relaxations has up to four, with the time of all and the steps of the longest.", "run_times": ["rough r²SCAN relaxations of a search, in our DFT code, 8 runs (163 atoms): 175 to 562 s each on 8 vCPUs (AMD EPYC).", "rough r²SCAN bands, with their saddles and descents, in our DFT code, 20 runs (163 atoms): 241 to 2,836 s each on 8 vCPUs (AMD EPYC, Intel Xeon).", "r²SCAN saddle search and single point, in our DFT code, 4 runs (163 atoms): 296 to 321 s each on 8 vCPUs (AMD EPYC).", "single points in HSE06, DD-PBE0, HISS, with the search for lower states, in our DFT code, 6 runs (163 atoms): 43 to 102 s each on one H200.", "HSE06 saddle search and single point, in our DFT code, 3 runs (163 atoms): 28 to 41 s each on one H200.", "r²SCAN relaxation and single point, in our DFT code, 3 runs (163 atoms): 200 to 481 s each on 8 vCPUs (AMD EPYC).", "HSE06 relaxation and single point, in our DFT code, 3 runs (163 atoms): 23 to 32 s each on one H200.", "the whole cell's rough r²SCAN force constants, by finite differences, in our DFT code, 4 runs (163 atoms): 168 to 399 s each on one H200."]}